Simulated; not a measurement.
{"property": "energy of a planar fault", "host": "AlSb", "host_structure": "zinc-blende", "fault": "antiphase boundary on (1 1 0)", "condition": "10×10²⁰ free electrons per cm³", "series": ["The antiphase boundary on (1 1 0) in zinc-blende AlSb, by free carriers"], "definition": "The energy is the excess over the perfect crystal, for each unit of the fault's area. The two elements change places across the boundary, so that as built like atoms bond, as many of each. The carriers have a uniform background of opposite charge in place of dopants, in the neutral crystal's lattice. The smearing weakens their binding, and a deep level can draw only on the carriers of this short cell.", "method": "r²SCAN, with plane waves and PAW, in a periodic cell of 56 atoms with no vacuum, and two boundaries in its 62 Å. Its structure was searched for in the unstrained neutral crystal. The learned potential PET-MAD relaxed 4 shaken starts, and 4 in cells doubled in the plane. r²SCAN relaxed the ideal structure, the potential's lowest and a shake of the best, with the atoms and the cell's third vector free. No atom was added or removed. The best was then shaken and relaxed again with the free carriers, so a quite different form that this favours would be missed. The plane waves faded out smoothly about a cutoff of 300 eV, with Gaussian smearing of 0.1 eV, and energies are taken to zero width. It was relaxed on 12×8×1 k-points, and its energy is on 23×17×2. The DFT code's search for lower electronic states ran on each final structure, and included magnetic ones. HSE06, PBEsol and LDA repeated it as single points on r²SCAN's structures, at 300, 300 and 300 eV. The structures were scaled by 0.997 for PBEsol and 0.989 for LDA, which brings the pure host to that functional's own volume. HSE06 took the coarser mesh, and its energies add r²SCAN's change from that to the finer one. There is no spin–orbit coupling, and no vibration or temperature. Neighbours are listed out to 3.26 Å, or to 1.22 times the nearest one's distance if that is more.", "known_errors": "Boundaries of this sort haven't been checked against measurements. Cells half as long again moved 14 faults' energies by 1.2 mJ/m² (0.5%) on average, and at most by 9 (2.5%). A search with about three times the starts changed none of 19 boundaries drawn at random. The effect of strain or of carriers hasn't been checked against measurements.", "fault_energy_mJ_per_m2": {"r2SCAN": 403, "HSE06": 400, "PBEsol": 363, "LDA": 384}, "agreement": "The methods agree on the sign. They span 40, or 10% of their mean size.", "at_the_fault_r2SCAN": {"energy_for_each_cell_of_the_plane_meV": 678.7, "area_of_that_cell_ang2": 26.99, "on_the_coarser_mesh_mJ_per_m2": 402, "expansion_along_the_normal_ang": 0.178, "nearest_inequivalent_atoms": [{"element": "Al", "height_ang": -3.34, "neighbours_ang": "2 Sb at 2.675, 1 Sb at 2.681, 1 Sb at 2.687"}, {"element": "Sb", "height_ang": -3.32, "neighbours_ang": "1 Al at 2.669, 2 Al at 2.675, 1 Al at 2.692"}, {"element": "Sb", "height_ang": -1.23, "neighbours_ang": "1 Al at 2.681, 2 Al at 2.693, 1 Sb at 2.906"}, {"element": "Al", "height_ang": -1.04, "neighbours_ang": "1 Al at 2.558, 3 Sb at 2.693"}]}, "perfect_crystal_r2SCAN": {"space_group": "F-43m (216)", "unstrained_cell_to_which_the_indices_refer": {"a_ang": 6.178, "b_ang": 6.178, "c_ang": 6.178, "alpha": 90.0, "beta": 90.0, "gamma": 90.0}, "bulk_modulus_at_fixed_shape_and_sites_GPa": 56, "unstrained_gap_eV": 1.5, "atoms": [{"element": "Al", "neighbours_ang": "4 Sb at 2.675", "bader_charge_e": 1.81}, {"element": "Sb", "neighbours_ang": "4 Al at 2.675", "bader_charge_e": -1.87}]}, "structure_r2SCAN": {"space_group": "Pnnm (58)", "cell_ang": [[4.368, 0.0, 0.0], [0.0, 6.178, 0.0], [0.0, 0.0, 61.515]], "atoms_ang": ["Al 2.185 3.166 0.924", "Sb 0.001 4.713 0.917", "Al 0.001 0.076 3.107", "Sb 2.185 1.624 3.110", "Al 2.185 3.164 5.302", "Sb 0.001 4.712 5.293", "Al 0.001 0.075 7.490", "Sb 2.185 1.626 7.489", "Al 2.185 3.164 9.687", "Sb 0.001 4.714 9.679", "Al 0.001 0.100 11.864", "Sb 2.185 1.644 11.881", "Al 2.185 3.067 14.166", "Sb 0.001 4.631 13.980", "Sb 0.001 0.014 16.431", "Al 2.185 1.578 16.245", "Sb 2.185 3.001 18.530", "Al 0.001 4.546 18.547", "Sb 0.001 -0.069 20.732", "Al 2.185 1.481 20.723", "Sb 2.185 3.019 22.922", "Al 0.001 4.571 22.921", "Sb 0.001 -0.067 25.117", "Al 2.185 1.482 25.109", "Sb 2.185 3.021 27.300", "Al 0.001 4.570 27.303", "Sb 0.001 -0.068 29.493", "Al 2.185 1.479 29.487", "Sb 2.185 3.021 31.675", "Al 0.001 4.568 31.681", "Sb 0.001 -0.068 33.868", "Al 2.185 1.481 33.865", "Sb 2.185 3.022 36.051", "Al 0.001 4.571 36.059", "Sb 0.001 -0.070 38.246", "Al 2.185 1.482 38.247", "Sb 2.185 3.020 40.436", "Al 0.001 4.570 40.445", "Sb 0.001 -0.088 42.638", "Al 2.185 1.457 42.621", "Sb 2.185 3.103 44.737", "Al 0.001 4.667 44.923", "Al 0.001 -0.022 47.003", "Sb 2.185 1.542 47.188", "Al 2.185 3.189 49.304", "Sb 0.001 4.733 49.287", "Al 0.001 0.075 51.481", "Sb 2.185 1.625 51.489", "Al 2.185 3.164 53.679", "Sb 0.001 4.715 53.679", "Al 0.001 0.075 55.866", "Sb 2.185 1.623 55.875", "Al 2.185 3.164 58.061", "Sb 0.001 4.713 58.058", "Al 0.001 0.077 60.244", "Sb 2.185 1.624 60.251"]}, "notes_on_the_results": {"doubts": ["In HSE06 the DFT code warned of excitonic_instability. That is a numerical caution on a cell with little or no gap, and not a finding."]}, "run_times": ["r²SCAN relaxation of the perfect crystal, in the DFT code (2 atoms): 8 s on 8 vCPUs (AMD EPYC).", "a search of a boundary's structures on the learned potential PET-MAD (56 atoms): 66 s on 16 vCPUs (AMD EPYC).", "r²SCAN relaxation of a fault, with single points of it and of the perfect crystal, in the DFT code (56 atoms): 586 s on 16 vCPUs (Intel Xeon).", "r²SCAN relaxation of a fault under its strain or carriers, with single points of it and of the perfect crystal, in the DFT code (56 atoms): 667 s on 16 vCPUs (AMD EPYC).", "HSE06 single points on r²SCAN's structures, in the DFT code (56 atoms): 1,417 s on 16 vCPUs (Intel Xeon).", "PBEsol search for the perfect crystal's volume, in the DFT code (2 atoms): 4 s on 8 vCPUs (AMD EPYC).", "PBEsol single points on r²SCAN's structures, in the DFT code (56 atoms): 678 s on 16 vCPUs (Intel Xeon).", "LDA search for the perfect crystal's volume, in the DFT code (2 atoms): 4 s on 8 vCPUs (AMD EPYC).", "LDA single points on r²SCAN's structures, in the DFT code (56 atoms): 199 s on 32 vCPUs (AMD EPYC)."]}